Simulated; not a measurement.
{"formula": "Fr3H2Br", "space_group": "P-3m1", "property": "effective masses", "method": {"name": "r²SCAN+rVV10 without spin–orbit coupling or phonons, as the bare bands' conductivity masses, averaged over each edge's carriers at 300 K", "program": "The DFT code and BoltzTraP2 26.3.1", "known_error": "In our tests against HSE06 with spin–orbit coupling, r²SCAN's mean masses were 8% off for the electrons of 12 semiconductors and 13% off for the holes of nine, which were mostly too light."}, "notes": ["A carrier's mass is the harmonic mean over directions.", "The distance to the next band is the least at one k-point, among the states within 0.1 eV of the edge.", "Spin–orbit coupling on its heavy atoms can change the masses markedly.", "The remaining notes are on the crystal's structure and ground state.", "Nearly all the compounds of Fr from which the hull is built are copies of like elements' compounds, so a missing competing phase is likelier than usual.", "The gap in r²SCAN+rVV10 is typically 20 to 30% too narrow, by our tests."], "values": {"electron_mass_mₑ": 0.44, "electron_masses_by_direction_mₑ": {"in the ab plane": 0.44, "along c": 0.45}, "electron_density_of_states_mass_mₑ": 0.44, "effective_density_of_conduction_states_at_300_K_per_cm3": 7.2e+18, "conduction_bottom_at": "Γ", "distance_to_the_next_conduction_band_eV": 1.25, "hole_mass_mₑ": 1.6, "hole_masses_by_direction_mₑ": {"in the ab plane": 1.2, "along c": 3.6}, "hole_density_of_states_mass_mₑ": 3.0, "effective_density_of_valence_states_at_300_K_per_cm3": 1.3e+20, "valence_top_at": "M", "distance_to_the_next_valence_band_eV": 0.48}, "structure": {"cell": {"a": 4.735, "c": 11.801}, "sites": [["Fr", "1a", 0, 0, 0], ["Fr", "2d", "1/3", "2/3", 0.2984], ["H", "2d", "1/3", "2/3", 0.8504], ["Br", "1b", 0, 0, 0.5]], "relaxed_in": "r²SCAN+rVV10", "starting_structure": "a guess, made by putting other elements into another crystal's structure, with its cell estimated from like compounds, by learned potentials and a fit to DFT's volumes"}, "ground_state": {"method": "r²SCAN+rVV10", "program": "dft", "energy_above_hull_meV_per_atom": 30, "magnetic_order": "none"}, "run_times": {"this_property": ["r²SCAN+rVV10 single point with band energies, 2 runs (6 atoms, 50 k-points): 11 s (bands at 3 k-points) and 24 s (bands at 31 k-points) on 4 vCPUs (Intel Xeon).", "r²SCAN+rVV10 single point with band energies, 4 runs (6 atoms, 50 k-points): from 12 s (bands at 217 k-points) to 22 s (bands at 320 k-points) on 16 vCPUs (Intel Xeon), summing to 71 s.", "BoltzTraP2, band interpolation and Boltzmann transport (6 atoms, 3 bands, 421 irreducible k-points): 13 s on 4 vCPUs (AMD EPYC).", "Together these used 22 vCPU-minutes."]}}